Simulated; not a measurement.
{"property": "nucleation of a metal on a surface: a small cluster, flat against heaped", "metal": "Al", "atoms": 4, "substrate": "Cu(100)", "series": ["Al clusters on Cu(100), by the number of atoms", "Clusters of 4 atoms on Cu(100), by the metal", "Clusters of 4 Al atoms, by the substrate"], "slab": "The slab was cut from the bulk crystal, and its lowest 32 atoms are held. Its cell has 80 atoms.", "method": "Plane-wave PAW DFT, with a dipole correction, a 3×3 k-mesh and 0.15 eV of Gaussian smearing, from which the energies are extrapolated to none. r²SCAN+rVV10 (cutoff 450 eV) chose the structures. RPBE (420 eV) and PBEsol (420 eV) relaxed those again wherever they give a value, with no wider search. Each of these has its own lattice constant. In the DFT code each final energy had a search for lower electronic states with collinear spins, which doesn't try every magnetic order. There is no spin–orbit, zero-point or thermal term, and no vibrations were calculated. The free atom is in each method's lowest state, which needn't be the real atom's.", "search": "The learned potentials PET-MAD-S v1.6.0 and PET-OMat-S v1.0.0 (with D3) relaxed 216 random, grown and altered starts, and any that split or came within 4.3 Å of its periodic image was dropped. r²SCAN+rVV10 at 450 eV on a 2×2 k-mesh shifted off Γ began to relax 11 of their low structures, and went on with 3, of which 2 had the full settings. A potential also chose some of the relaxations' steps, but every structure here ends on DFT's own forces (at most 0.06 eV/Å, or 0.08 in the other relaxed methods).", "definitions": "A cluster is heaped if an atom sits on top of others, or stands over 1.2 Å above one and clearly further from the slab, so an upright one counts. Any other is called flat, and can be tilted, puckered or even three-dimensional. Either may be a saddle. One under which a bond of the slab has parted counts apart, as reacted. Reactions, alloying and defects weren't searched for. But for their difference, the energies are of the lower of flat and heaped, and a positive binding is a gain.", "known_errors": "This method missed our own marks against measurements. In r²SCAN+rVV10, dimers' binding on metals had a median error of 47% (0.09 eV; always guessing the measured median gives 34%), too strong in 6 of 14, with the right sign in 10 of 11 changes over 0.1 eV. Lone atoms' binding, nearly all on metals, had a median error of 26% (0.53 eV; always guessing the measured median gives 15%), too strong in 21 of 26, with the right sign in 48 of 62 changes over 0.1 eV. Whether the flat cluster of six is the lower gave the observed wetting in 50 of 59 pairs, and wrongly said 'wets' in 9 and 'does not wet' in 0, while guessing that metals alone are wetted gets 50. No nitride, silica or passivated face was among these. A search of twice the effort from another seed, on 25 random pairs of this sort, ended over 0.1 eV lower for 8 of 129 structures and as much higher for 1 (by at most 1.2 eV, or 11% of that one's binding against free atoms). It found 6 forms that the first hadn't, and missed 3. With a denser mesh (and a metal one layer thicker) or a wider sheet, the binding per atom of 12 clusters of four against free atoms moved by at most 0.09 eV (2%). Heaped less flat moved by at most 0.11 eV (10% of its mean size), but for one case whose new search missed the lowest heap, by 2.0 eV.", "doubts": ["Some of these results are doubtful; see the notes after them."], "energies_eV": {"heaped less flat, for the whole cluster (positive if flat is lower)": {"r²SCAN+rVV10": 1.87, "RPBE": 1.41, "PBEsol": 1.82}, "binding per atom, against lone adatoms": {"r²SCAN+rVV10": 0.23, "RPBE": 0.23, "PBEsol": 0.21}, "binding of the last atom, against a lone adatom": {"r²SCAN+rVV10": 0.51, "RPBE": 0.49, "PBEsol": 0.48}, "energy per atom over the bulk metal": {"r²SCAN+rVV10": -0.28, "RPBE": -0.11, "PBEsol": -0.25}, "binding per atom, against free atoms": {"r²SCAN+rVV10": 4.02, "RPBE": 3.27, "PBEsol": 4.06}, "binding against two clusters, of 2 and 2 atoms": {"r²SCAN+rVV10": 0.63, "RPBE": 0.62, "PBEsol": 0.59}}, "agreement_on_the_sign": {"heaped less flat, for the whole cluster (positive if flat is lower)": "all 3 methods agree", "binding per atom, against lone adatoms": "all 3 methods agree"}, "structures_in_r²SCAN+rVV10": {"surface_cell_ang": [[10.07, 0.0], [0.0, 10.07]], "flat": {"shape": "planar", "raised_atoms": 0, "distances_between_neighbours_ang": [2.66, 2.66, 2.66, 2.66], "each_atom's_nearest_in_the_slab_ang": ["Cu 2.42, Cu 2.47, Cu 2.47, Cu 2.61", "Cu 2.42, Cu 2.47, Cu 2.47, Cu 2.61", "Cu 2.42, Cu 2.47, Cu 2.47, Cu 2.61", "Cu 2.42, Cu 2.47, Cu 2.47, Cu 2.61"], "heights_over_the_clean_slab's_highest_atom_but_H_ang": [1.73, 1.73, 1.73, 1.73], "largest_move_of_a_slab_atom_but_H_ang": 0.13, "bader_charge_e": 3.23, "atoms'_Hirshfeld_moments_muB": [0.0, 0.0, 0.0, 0.0], "moment_of_the_cell_muB": 0.0, "work_function_eV": 4.46, "binding_within_the_cluster_lifted_off_and_frozen_eV": 6.33, "binding_of_that_frozen_cluster_to_the_slab_eV": 9.73, "distance_to_its_periodic_image_ang": 7.4, "atoms_from_its_middle_ang": ["Al 1.33 -1.33 0.00", "Al 1.33 1.33 0.00", "Al -1.33 -1.33 0.00", "Al -1.33 1.33 0.00"], "nearest_slab_atoms_ang": ["Cu 2.55 -2.55 -1.69", "Cu -2.55 2.55 -1.69", "Cu 2.55 2.55 -1.69", "Cu -2.55 -2.55 -1.69", "Cu -2.61 0.00 -1.64", "Cu 0.00 2.61 -1.64", "Cu 2.61 0.00 -1.64", "Cu 0.00 -2.61 -1.64", "Cu 0.00 0.00 -1.81"]}, "heaped": {"shape": "planar", "raised_atoms": 1, "distances_between_neighbours_ang": [2.58, 2.62, 2.64, 2.75], "each_atom's_nearest_in_the_slab_ang": ["Cu 2.39, Cu 2.41, Cu 2.54, Cu 2.57", "Cu 2.49, Cu 2.50, Cu 2.50, Cu 2.50", "Cu 2.38, Cu 2.39, Cu 2.47, Cu 2.48", "Cu 3.80"], "heights_over_the_clean_slab's_highest_atom_but_H_ang": [1.73, 1.77, 1.63, 3.84], "largest_move_of_a_slab_atom_but_H_ang": 0.13, "atoms'_Hirshfeld_moments_muB": [0.0, 0.0, 0.0, 0.0], "moment_of_the_cell_muB": 0.0, "work_function_eV": 4.41, "binding_within_the_cluster_lifted_off_and_frozen_eV": 5.77, "binding_of_that_frozen_cluster_to_the_slab_eV": 8.42, "distance_to_its_periodic_image_ang": 4.7, "atoms_from_its_middle_ang": ["Al 2.35 0.20 -0.51", "Al -0.40 0.17 -0.47", "Al -3.02 0.17 -0.61", "Al 1.07 -0.54 1.60"], "nearest_slab_atoms_ang": ["Cu -4.21 -1.13 -2.22", "Cu -4.21 1.47 -2.22", "Cu 3.42 1.47 -2.24", "Cu 3.42 -1.12 -2.23", "Cu -1.64 1.52 -2.16", "Cu -1.65 -1.18 -2.17", "Cu 0.90 1.51 -2.14", "Cu 0.90 -1.17 -2.14", "Cu -2.89 0.17 -3.95"]}}, "lone_adatom": {"binding_against_the_free_atom_eV": {"r²SCAN+rVV10": 3.79, "RPBE": 3.04, "PBEsol": 3.85}, "in_r²SCAN+rVV10": {"each_atom's_nearest_in_the_slab_ang": ["Cu 2.42, Cu 2.42, Cu 2.42, Cu 2.42"], "heights_over_the_clean_slab's_highest_atom_but_H_ang": [1.63], "largest_move_of_a_slab_atom_but_H_ang": 0.06, "bader_charge_e": 0.97, "atoms'_Hirshfeld_moments_muB": [0.0], "moment_of_the_cell_muB": 0.0, "work_function_eV": 4.52}}, "free_atom's_unpaired_electrons": {"r²SCAN+rVV10": 1.0, "RPBE": 1.0, "PBEsol": 1.0}, "bulk_metal_cohesive_energy_eV": {"r²SCAN+rVV10": 3.74, "RPBE": 3.16, "PBEsol": 3.81}, "clean_slab_in_r²SCAN+rVV10": {"work_function_eV": 4.6}, "other_runs": "Those of the lone adatom, the clean slab and the other references are in this pair's record of two atoms, and each smaller cluster's in its own.", "notes_on_the_results": {"doubts": ["With 4 Al a learned potential gave a lower structure that came too near its periodic image, such as an endless chain, so a larger cell may hold a lower and longer shape."]}, "run_times": ["search for a cluster's structures on the learned potential PET-MAD-S v1.6.0 (84 atoms): 666 s on 8 vCPUs (AMD EPYC).", "search for a cluster's structures on the learned potential PET-OMat-S v1.0.0 (84 atoms): 255 s on 8 vCPUs (AMD EPYC).", "r²SCAN+rVV10 points of a first look at a cluster (first steps chosen on PET-MAD-S v1.6.0, corrected to them), in the DFT code, 5 runs (84 atoms): 82 to 272 s each on 8 vCPUs (AMD EPYC, Intel Xeon).", "r²SCAN+rVV10 points of a first look at a cluster (first steps chosen on PET-OMat-S v1.0.0, corrected to them), in the DFT code, 6 runs (84 atoms): 88 to 363 s each on 8 vCPUs (AMD EPYC, AMD EPYC 9755, Intel Xeon).", "r²SCAN+rVV10 points that relax a cluster, with the search for lower states (first steps chosen on PET-MAD-S v1.6.0, corrected to them), in the DFT code (84 atoms): 917 s on 16 vCPUs (Intel Xeon).", "r²SCAN+rVV10 points that relax a cluster, with the search for lower states (first steps chosen on PET-OMat-S v1.0.0, corrected to them), in the DFT code (84 atoms): 1,187 s on 16 vCPUs (AMD EPYC 9755).", "RPBE points that relax a cluster, with the search for lower states (first steps chosen on PET-MAD-S v1.6.0, corrected to them), in the DFT code (84 atoms): 1,199 s on 16 vCPUs (Intel Xeon).", "PBEsol points that relax a cluster, with the search for lower states (first steps chosen on PET-MAD-S v1.6.0, corrected to them), in the DFT code (84 atoms): 758 s on 16 vCPUs (Intel Xeon).", "r²SCAN+rVV10 single points of a cluster lifted off its slab, with the search for lower states, in the DFT code, 2 runs (4 atoms): 119 to 197 s each on 8 vCPUs (AMD EPYC 9755).", "RPBE points that relax a cluster, with the search for lower states (first steps chosen on PET-OMat-S v1.0.0, corrected to them), in the DFT code (84 atoms): 377 s on 16 vCPUs (AMD EPYC).", "PBEsol points that relax a cluster, with the search for lower states (first steps chosen on PET-OMat-S v1.0.0, corrected to them), in the DFT code (84 atoms): 680 s on 16 vCPUs (Intel Xeon Platinum 8488C)."]}